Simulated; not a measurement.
{"material": "P6/mmm TiB₂(10-11) on F-43m TiCoSb(110)", "family": "metals on semiconductors and insulators", "design": {"substrate": "TiCoSb", "film": "TiB2", "fit": 1}, "method": "One abrupt interface between two stoichiometric slabs in vacuum, at 0 K, with the film strained to the substrate. Each crystal was relaxed beforehand in r²SCAN+rVV10 in VASP. The learned potential PET-MAD ranked its faces and endings, and with D3 chose the arrangement, and but for a ferromagnet set the film's thinning and inner displacements and each slab's far face, which DFT holds as they are. r²SCAN+rVV10 in our DFT code (PAW, 480 eV, dipole correction) relaxed up to 6 Å on each side of the interface, and the same atoms of each slab alone, for up to three pairs of endings. The values are those of the pair with the highest work of separation less what its two cuts cost in the potential. Band edges are those of the unstrained bulk crystals in HSE06, plus any spin–orbit shift from r²SCAN in VASP, lined up by the atoms' potentials in each slab's middle, and followed to the interface along any field there.", "check_against_measurements": {"summary": "The barriers were compared with published measurements on 249 pairs, whatever face was measured and with a pair's two barriers related by its measured gap, and were 0.45 eV off for electrons and 0.53 for holes (root mean square), with the largest misses on wide gaps. Their differences between two substrates under one metal beat predicting none, though for electrons only narrowly without the gaps of over 5 eV, but those between two metals on one substrate didn't: they were 0.44 eV off against 0.38, though 70% of those measured at 0.2 eV or more had the right sign. The works were compared with those of 62 pairs, mostly from liquid drops on ceramics or glass and then raised by 28% (the median by which the solid metals' calculated surface energies exceed their liquids' measured surface tensions), and were 0.76 J/m² too high on average, most of all on nitrides, SiC and diamond, and their differences were worse than predicting none (1.04 against 0.54 J/m²). The dipole is unchecked. Where two metals' barriers were calculated to differ by 0.65 eV or more, the measured difference was typically a third of that, so a ranking of metals is the calculation's, and may not hold in real contacts. The 25 electron barriers that were calculated at 0.6 eV or less, with 1.5 eV or more for holes, were 0.5 eV too low on average. About a fifth of the library was added after this comparison: most of its magnets, ordered alloys and semimetals, every crystal of over 24 atoms, and those with Pr, Nd or a noble gas. Eleven electron barriers with those metals, seven of them Cr's, were then 0.77 eV off, or 0.43 without Cr on BN, which was 2.2 eV too low. Three more were stopped unfinished.", "properties": {"electron barrier": {"bar": "missed, with an error in a change of substrate of 0.63 eV, against a bar of 0.40 and 1.31 for predicting no change", "least_change_taken_as_resolved": "0.65 eV"}, "hole barrier": {"bar": "missed, with an error in a change of substrate of 0.80 eV, against a bar of 0.40 and 1.71 for predicting no change", "least_change_taken_as_resolved": "0.8 eV"}}, "failed": {"a barrier's change between two metals on one substrate": "an error of 0.44 eV, against a bar of 0.40 and 0.38 for predicting no change", "work of separation": "an error in a change of 1.04 J/m², against a bar of 0.45 and 0.54 for predicting no change"}}, "known_limit": "Against measurements of liquid metals on crystals with a gap, this method's works of separation did worse than predicting no change. They are those of ideal, clean faces, and can be many times the measured ones, above all on diamond, SiC and nitrides. Our DFT code often warns that a k-mesh, which is shifted off Γ, lacks the crystal's symmetry. For 107 bulk crystals with that warning, the HSE06 gaps were within 0.1 eV of VASP's. Its effect on the slabs is untested.", "warnings": ["Nothing tests whether the two crystals would react, or whether this interface could be grown. Other faces, endings or oxygen contents can give very different values."], "caution": "Some of these results are doubtful; see the notes after them.", "substrate": {"formula": "TiCoSb", "space_group": "F-43m", "lattice_lengths_A": [5.84, 5.84, 5.84], "face": "(110)", "cells_in_the_ending": 1, "outer_planes_before_relaxing": "TiCoSb, TiCoSb at 2.1 Å", "hse06_gap_eV": 1.4, "spin_orbit_coupling_included": true, "bare_ionisation_energy_eV": 4.84, "bare_electron_affinity_eV": 3.44}, "film": {"formula": "TiB2", "space_group": "P6/mmm", "lattice_lengths_A": [3.026, 3.026, 3.219], "face": "(10-11)", "cells_in_the_ending": 1, "outer_planes_before_relaxing": "B, Ti at 0.3 Å, B at 0.7 Å, B at 2.0 Å", "bare_work_function_eV": 4.61}, "fit": "4 cells of TiB₂(10-11) on 2 of TiCoSb(110), with [1-210] along [001], in 48.2 Å² and 138 atoms; the film is strained by −0.5% and −3.5% in the plane and +0.5% along its normal", "values": {"electron_barrier_eV": 0.66, "hole_barrier_eV": 0.74, "work_of_separation_J_per_m2": 3.06, "shortest_distance_across_A": 2.16, "interface_dipole_eV": 0.52}, "standard_errors": {}, "definitions": {"electron_barrier_eV": "The substrate's conduction edge less the Fermi level.", "hole_barrier_eV": "The Fermi level less the substrate's valence edge.", "work_of_separation_J_per_m2": "The energy to part the interface into two relaxed slabs, with the film still strained.", "shortest_distance_across_A": "The shortest distance between an atom of the substrate and one of the film.", "interface_dipole_eV": "How far joining raises the film's levels against the substrate's, from where a common vacuum level puts them."}, "search": ["the learned potential PET-MAD, with D3's dispersion, relaxed 32 placings, and has a work of separation of 3.63 J/m² for this one", "TiCoSb ends, before relaxing and in one cell of its face, in TiCoSb, TiCoSb at 2.1 Å", "TiB₂ ends, before relaxing and in one cell of its face, in B, Ti at 0.3 Å, B at 0.7 Å, B at 2.0 Å"], "other_endings": [], "bonding": "shortest distance across 2.16 Å (B–Co, the film's atom first); contacts within 1.17 times their covalent radii and 0.7 Å of both atoms' shortest: B–Co 4.1 per nm² at 2.16 Å, B–Ti 12.4 per nm² at 2.25–2.79 Å, B–Sb 4.1 per nm² at 2.39–2.49 Å, Ti–Co 4.1 per nm² at 2.49–2.62 Å, Ti–Sb 4.1 per nm² at 2.82–2.99 Å, Ti–Ti 4.1 per nm² at 2.86 Å", "structure": {"cell_A": [[0.0, 5.84, 0.0], [-8.258, 0.0, 0.0], [0.0, 0.0, 48.0]], "symbols": "Ti Co Sb Ti Co Sb Ti Co Sb Ti Co Sb Ti Co Sb Ti Co Sb Ti Co Sb Ti Co Sb Ti Co Sb Ti Co Sb Ti Co Sb Ti Co Sb Ti Co Sb Ti Co Sb Ti Co Sb Ti Co Sb Ti Co Sb Ti Co Sb Ti Co Sb Ti Co Sb Ti Co Sb Ti Co Sb B Ti B B Ti B B Ti B B Ti B B Ti B B Ti B B Ti B B Ti B B Ti B B Ti B B Ti B B Ti B B Ti B B Ti B B Ti B B Ti B B Ti B B Ti B B Ti B B Ti B B Ti B B Ti B B Ti B B Ti B", "substrate_atoms": 66, "positions_from_the_learned_potential_A": [[-4.13, 5.75, 7.57], [-2.07, 4.3, 7.61], [-4.13, 2.81, 7.26], [-2.06, 2.92, 9.42], [-4.13, 1.41, 9.49], [-2.07, 5.84, 9.54], [-4.13, 5.83, 11.57], [-2.07, 4.37, 11.58], [-4.13, 2.91, 11.53], [-2.06, 2.92, 13.6], [-4.13, 1.46, 13.6], [-2.06, 0.0, 13.6], [-4.13, 0.0, 15.67], [-2.06, 4.38, 15.67], [-4.13, 2.92, 15.67], [-2.06, 2.92, 17.73], [-4.13, 1.46, 17.73], [-2.06, 0.0, 17.73], [-4.13, 0.0, 19.8], [-2.06, 4.38, 19.8], [-4.13, 2.92, 19.8], [-2.06, 2.92, 21.86], [-4.13, 1.46, 21.86], [-2.06, 0.0, 21.86], [-4.15, 0.01, 23.94], [-2.06, 4.37, 23.92], [-4.14, 2.93, 23.89], [-2.04, 2.95, 25.85], [-4.16, 1.41, 25.92], [-2.08, 0.03, 25.98], [-4.3, 5.64, 28.18], [-2.03, 4.67, 28.14], [-3.9, 2.8, 27.94], [-0.0, 5.75, 7.57], [-6.2, 4.3, 7.61], [-0.0, 2.81, 7.26], [-6.19, 2.92, 9.42], [-0.0, 1.41, 9.49], [-6.2, 5.84, 9.54], [-8.26, 5.83, 11.57], [-6.2, 4.37, 11.58], [-0.0, 2.91, 11.53], [-6.19, 2.92, 13.6], [0.0, 1.46, 13.6], [-6.19, 0.0, 13.6], [0.0, 0.0, 15.67], [-6.19, 4.38, 15.67], [0.0, 2.92, 15.67], [-6.19, 2.92, 17.73], [0.0, 1.46, 17.73], [-6.19, 0.0, 17.73], [0.0, 0.0, 19.8], [-6.19, 4.38, 19.8], [0.0, 2.92, 19.8], [-6.19, 2.92, 21.86], [0.0, 1.46, 21.86], [-6.19, 0.0, 21.86], [-8.25, 0.01, 23.92], [-6.19, 4.38, 23.93], [-8.24, 2.93, 23.89], [-6.15, 2.83, 25.96], [-0.01, 1.49, 25.94], [-6.24, 5.76, 26.05], [-0.12, 0.34, 28.17], [-6.08, 4.14, 28.06], [-0.04, 3.14, 27.85], [-0.32, 5.16, 40.74], [-6.9, 3.7, 40.41], [-0.95, 3.7, 40.24], [-2.02, 3.7, 38.77], [-0.24, 5.16, 38.41], [-2.58, 5.16, 38.09], [-7.8, 3.7, 36.72], [-1.88, 3.7, 36.39], [-0.09, 5.16, 36.05], [-1.19, 5.16, 34.7], [-7.66, 3.7, 34.36], [-1.74, 3.7, 34.02], [-6.97, 5.16, 32.67], [-1.05, 5.15, 32.32], [-7.52, 3.69, 31.99], [-0.37, 3.67, 30.68], [-6.8, 5.17, 30.33], [-0.94, 5.09, 29.96], [-4.45, 0.78, 40.74], [-2.77, 5.16, 40.41], [-5.08, 5.16, 40.24], [-6.15, 5.16, 38.77], [-4.37, 0.78, 38.41], [-6.71, 0.78, 38.09], [-3.67, 5.16, 36.72], [-6.01, 5.16, 36.39], [-4.22, 0.78, 36.05], [-5.32, 0.78, 34.7], [-3.53, 5.16, 34.36], [-5.87, 5.16, 34.02], [-2.84, 0.78, 32.66], [-5.17, 0.79, 32.33], [-3.39, 5.17, 31.98], [-4.47, 5.19, 30.61], [-2.69, 0.81, 30.27], [-5.05, 0.82, 30.04], [-0.32, 2.24, 40.74], [-6.9, 0.78, 40.41], [-0.95, 0.78, 40.24], [-2.02, 0.78, 38.77], [-0.24, 2.24, 38.41], [-2.58, 2.24, 38.09], [-7.8, 0.78, 36.72], [-1.88, 0.78, 36.39], [-0.09, 2.24, 36.05], [-1.19, 2.24, 34.7], [-7.66, 0.78, 34.35], [-1.74, 0.78, 34.02], [-6.97, 2.23, 32.66], [-1.05, 2.22, 32.31], [-7.52, 0.77, 31.98], [-0.34, 0.74, 30.56], [-6.83, 2.25, 30.26], [-0.88, 2.2, 29.91], [-4.45, 3.7, 40.74], [-2.77, 2.24, 40.41], [-5.08, 2.24, 40.24], [-6.15, 2.24, 38.77], [-4.37, 3.7, 38.41], [-6.71, 3.7, 38.09], [-3.67, 2.24, 36.72], [-6.01, 2.24, 36.39], [-4.22, 3.7, 36.05], [-5.32, 3.7, 34.7], [-3.53, 2.24, 34.36], [-5.87, 2.24, 34.02], [-2.84, 3.7, 32.67], [-5.19, 3.71, 32.32], [-3.4, 2.25, 31.99], [-4.52, 2.27, 30.65], [-2.69, 3.69, 30.32], [-5.09, 3.75, 29.92]], "relaxed_positions_A": [[-4.13, 5.75, 7.57], [-2.07, 4.3, 7.61], [-4.13, 2.81, 7.26], [-2.06, 2.92, 9.42], [-4.13, 1.41, 9.49], [-2.07, 5.84, 9.54], [-4.13, 5.83, 11.57], [-2.07, 4.37, 11.58], [-4.13, 2.91, 11.53], [-2.06, 2.92, 13.6], [-4.13, 1.46, 13.6], [-2.06, 0.0, 13.6], [-4.13, 0.0, 15.67], [-2.06, 4.38, 15.67], [-4.13, 2.92, 15.67], [-2.06, 2.92, 17.73], [-4.13, 1.46, 17.73], [-2.06, 0.0, 17.73], [-4.13, 0.0, 19.8], [-2.06, 4.38, 19.8], [-4.13, 2.92, 19.8], [-2.06, 2.92, 21.86], [-4.13, 1.46, 21.86], [-2.06, 0.0, 21.86], [-4.15, 0.0, 23.94], [-2.06, 4.37, 23.92], [-4.14, 2.92, 23.91], [-2.05, 2.97, 25.88], [-4.18, 1.43, 25.95], [-2.1, 0.04, 26.0], [-4.32, 5.61, 28.23], [-2.0, 4.68, 28.17], [-3.91, 2.79, 27.98], [-0.0, 5.75, 7.57], [-6.2, 4.3, 7.61], [-0.0, 2.81, 7.26], [-6.19, 2.92, 9.42], [-0.0, 1.41, 9.49], [-6.2, 5.84, 9.54], [-8.26, 5.83, 11.57], [-6.2, 4.37, 11.58], [-0.0, 2.91, 11.53], [-6.19, 2.92, 13.6], [0.0, 1.46, 13.6], [-6.19, 0.0, 13.6], [0.0, 0.0, 15.67], [-6.19, 4.38, 15.67], [0.0, 2.92, 15.67], [-6.19, 2.92, 17.73], [0.0, 1.46, 17.73], [-6.19, 0.0, 17.73], [0.0, 0.0, 19.8], [-6.19, 4.38, 19.8], [0.0, 2.92, 19.8], [-6.19, 2.92, 21.86], [0.0, 1.46, 21.86], [-6.19, 0.0, 21.86], [-8.26, 0.01, 23.93], [-6.19, 4.39, 23.93], [-8.24, 2.93, 23.9], [-6.17, 2.82, 26.0], [-0.01, 1.48, 25.96], [-6.23, 5.75, 26.06], [-0.07, 0.25, 28.16], [-6.12, 4.12, 28.09], [-0.07, 3.09, 27.89], [-0.32, 5.17, 40.8], [-6.9, 3.71, 40.47], [-0.95, 3.71, 40.3], [-2.02, 3.71, 38.83], [-0.24, 5.17, 38.47], [-2.58, 5.17, 38.15], [-7.8, 3.71, 36.78], [-1.88, 3.71, 36.45], [-0.09, 5.17, 36.11], [-1.19, 5.17, 34.75], [-7.65, 3.7, 34.41], [-1.74, 3.71, 34.07], [-6.95, 5.17, 32.71], [-1.04, 5.16, 32.36], [-7.51, 3.7, 32.03], [-0.35, 3.68, 30.7], [-6.78, 5.18, 30.39], [-0.94, 5.1, 29.99], [-4.45, 0.79, 40.8], [-2.77, 5.17, 40.47], [-5.08, 5.17, 40.3], [-6.15, 5.17, 38.83], [-4.37, 0.79, 38.47], [-6.71, 0.79, 38.15], [-3.67, 5.17, 36.78], [-6.01, 5.17, 36.45], [-4.22, 0.79, 36.11], [-5.32, 0.79, 34.75], [-3.52, 5.17, 34.41], [-5.87, 5.17, 34.08], [-2.82, 0.79, 32.69], [-5.16, 0.79, 32.38], [-3.37, 5.17, 32.01], [-4.46, 5.19, 30.63], [-2.66, 0.8, 30.32], [-5.05, 0.82, 30.08], [-0.32, 2.25, 40.8], [-6.9, 0.79, 40.47], [-0.95, 0.79, 40.3], [-2.02, 0.79, 38.83], [-0.24, 2.25, 38.47], [-2.58, 2.25, 38.15], [-7.8, 0.79, 36.78], [-1.88, 0.79, 36.45], [-0.09, 2.25, 36.11], [-1.19, 2.25, 34.75], [-7.66, 0.79, 34.41], [-1.74, 0.79, 34.07], [-6.95, 2.24, 32.7], [-1.03, 2.24, 32.36], [-7.52, 0.78, 32.02], [-0.32, 0.75, 30.57], [-6.8, 2.26, 30.32], [-0.88, 2.21, 29.97], [-4.45, 3.71, 40.8], [-2.77, 2.25, 40.47], [-5.08, 2.25, 40.3], [-6.15, 2.25, 38.83], [-4.37, 3.71, 38.47], [-6.71, 3.71, 38.15], [-3.67, 2.25, 36.78], [-6.01, 2.25, 36.45], [-4.22, 3.71, 36.11], [-5.32, 3.71, 34.75], [-3.52, 2.25, 34.41], [-5.87, 2.25, 34.07], [-2.82, 3.71, 32.71], [-5.17, 3.72, 32.36], [-3.39, 2.26, 32.02], [-4.5, 2.28, 30.67], [-2.67, 3.7, 30.36], [-5.08, 3.77, 29.94]], "largest_force_eV_per_A": 0.022}, "notes_on_the_results": {"warnings": ["Alone, the slab of TiCoSb has states deep in its gap, as a face that isn't fully reconstructed does. Its bare levels, the dipole and the work may therefore be far from a real surface's."]}, "run_times": ["structure search with the learned potential PET-MAD and D3 (138 atoms): 174 s on 16 vCPUs (AMD EPYC).", "r²SCAN+rVV10 potentials and edges of a bulk crystal in our DFT code (3 atoms): 10 s on 16 vCPUs (Intel Xeon).", "HSE06 band edges of a bulk crystal in our DFT code (3 atoms): 9 s on 16 vCPUs (AMD EPYC).", "r²SCAN+rVV10 relaxation of a slab in our DFT code, 3 runs (66 to 138 atoms): 34 to 314 s each on 16 vCPUs (AMD EPYC, Intel Xeon).", "r²SCAN+rVV10 single point of a slab in our DFT code, 3 runs (66 to 138 atoms): 18 to 659 s each on 16 vCPUs (AMD EPYC)."]}